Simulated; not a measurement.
{"formula": "La2MnPt9", "space_group": "P4/mmm", "property": "magnetocrystalline anisotropy and orbital moments", "method": {"name": "r²SCAN with spin–orbit coupling, in the projected form, by second variation, summed by tetrahedra", "program": "dft", "known_error": "On 20 ferromagnetic metals in our tests, given their measured structures and orders, it had the measured easy direction for 16 and the anisotropy constant within a factor of two for 10, but another order can reverse its sign. r²SCAN has no unique form for spins that can tilt. On 60 random magnets with small cells, in the DFT code but with smearing, older PAW data and coarser k-meshes, the spin–orbit part in its multicollinear form, which we trust less, differed from the projected form's by a median of 21%, and had the other sign for 6. In the projected form, second variation came within 10% of self-consistent runs for 56 of the 58 of those that had both."}, "notes": ["In the calculated order, spins are opposed in half of the Mn–Mn pairs at 4.14 Å and in all at 5.85 Å. The real crystal's pattern can be another.", "With so heavy an element, second variation can be a third off a self-consistent result.", "The anisotropy is for 0 K, and includes the dipolar energy. We haven't tested the orbital moments against measurements.", "An element's sites are numbered as they come in the structure.", "The remaining notes are on the crystal's structure and ground state.", "r²SCAN can give a metal moments that are too large, or that the real one lacks, and can choose the wrong order."], "structure": {"cell": {"a": 4.138, "c": 12.286}, "sites": [["La", "2g", 0, 0, 0.325], ["Mn", "1a", 0, 0, 0], ["Pt", "1c", 0.5, 0.5, 0], ["Pt", "2e", 0, 0.5, 0.5], ["Pt", "2h", 0.5, 0.5, 0.3234], ["Pt", "4i", 0, 0.5, 0.1468]], "relaxed_in": "r²SCAN", "starting_structure": "a guess, made by putting other elements into a known structure and scaling its cell"}, "values": {"anisotropy_constant_MJ_per_m3": 0.7, "anisotropy_energy_meV_per_magnetic_atom": 0.92, "easy_axis": "a", "hard_axis": "c", "direction_is_clear_of_the_k_point_error": true, "orbital_moments_μB": {"spins along a": {"Mn": 0.029, "Pt4": 0.001}, "spins along b": {"Mn": 0.025, "Pt4": 0.012}}}, "ground_state": {"method": "r²SCAN", "program": "dft", "energy_above_hull_meV_per_atom": 163, "magnetic_order": "antiferromagnetic"}, "notes_on_the_results": {"notes": ["Spin–orbit coupling is added to the collinear state by second variation. In r²SCAN the spin moments within atomic spheres are Mn ±4.21; Pt4 ±0.08 and 0.00 μB.", "The easiest direction is a. Spins along b cost 0.92 meV per magnetic atom more, and along c, the hardest, 1.29. The barrier between the first two is K = 0.70 MJ/m³, to within about 0.06 from the k-points and how they are summed. The order has less symmetry than the crystal, and this is for the domain whose spins are reversed by the shortest step along b and kept by that along a.", "In meV per magnetic atom, the energy along b less that along a is made of +0.99 from spin–orbit coupling in second variation with smearing, −0.15 from removing the smearing and +0.08 from the dipolar fields between the atoms (without a sample's shape). Half the change in each element's spin–orbit energy is La +0.05, Mn −0.05, Pt +1.07. That splits what two elements cause together equally between them, and would add up to the first part if second order were exact.", "Orbital moments are means over a site's atoms, projected on orthogonalised (Löwdin) atomic orbitals, in second variation, and positive where parallel to the atom's spin.", "The dipolar part is summed over the spin density of the run without spin–orbit coupling. It leaves out each atom's field on itself, taking an atom to be all the points that lie nearest to it.", "In its projected form, r²SCAN sees the spin density only along the direction that is being tested, so a tilt of the spins away from that direction has no exchange field.", "The finest k-mesh has 3,645 points. The directions' energies are summed on it by tetrahedra, which have no smearing but converge more slowly with the k-mesh. The density, the spin and orbital moments and the elements' shares have a Gaussian smearing of 0.1 eV. The PAW data and the cutoff, of 627 eV, are the defaults of the DFT code."]}, "run_times": {"this_property": ["r²SCAN single point (24 atoms, 135 k-points, spin-polarised): 37 s on 16 vCPUs (Intel Xeon).", "NumPy and SciPy, dipolar sum over the spin density: 10 s on 16 vCPUs (Intel Xeon).", "r²SCAN single point with force-theorem magnetic anisotropy, continued from the converged state, 2 runs (24 atoms, 135 k-points, spin-polarised): 10 min (1,080-point k-mesh for the non-self-consistent bands) and 21 min (3,645-point k-mesh for the non-self-consistent bands) on 16 vCPUs (Intel Xeon).", "Together these used 8.5 vCPU-hours."]}}